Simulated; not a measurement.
{"series": "The ideal strength of rock-salt NbN in tension along [1 0 0], by pressure", "what_changes": "the hydrostatic pressure", "about": "These values are gathered from the members' own records, and the series may have further members that aren't given here. A pair of members is compared in the methods that have both. The methods disagree on it if two put it in opposite orders, each by more than any stated margin, and it's otherwise too close to tell if one is within that margin. Signs are counted likewise. A percentage is null where the mean size is within the margin. Agreement between methods doesn't show that they're right.", "quantities": [{"quantity": "the peak stress, in GPa", "methods_and_checks": [{"for": ["-2 GPa", "4 GPa", "8 GPa"], "about": "The ideal strength is the first peak of the true stress against the engineering strain, along a path that keeps the cell's periodicity and the symmetry that the load leaves. It is an upper bound for a crystal with no defects, and real ones usually fail far below it. Each functional followed its own path in VASP 6.6.1 (a patched build). Values of this sort haven't been checked against measurements."}, {"for": ["0 GPa"], "about": "The ideal strength is the first peak of the true stress against the engineering strain, along a path that keeps the cell's periodicity and the symmetry that the load leaves. It is an upper bound for a crystal with no defects, and real ones usually fail far below it. Each functional followed its own path in VASP 6.6.1 (a patched build). On the cases calculated so far, the main method missed its check against published measurements, most of them taken from abstracts or at second hand: the limit in tension should be at least the strength of the best whiskers, nanowires and sheets, and was 2.4 times that at the median of 31 axes. But it was over 10% below in 5, mostly fcc metals along [1 1 0], whose measurements are themselves doubtful. Over all, the order was right in 84% of the pairs whose measurements differ by over 30%."}], "members": [{"member": "-2 GPa", "note": "In r²SCAN this structure is unstable, or nearly so, even with no load: its lowest phonon is 10.63i THz at q = (1, 0, 0), and its stiffness's least eigenvalue 65 GPa. So the values are those of a crystal that may distort only as far as its cell and symmetry allow.", "r2SCAN": 28.8, "PBEsol": 30.4, "RPBE": 23.9}, {"member": "0 GPa", "note": "In r²SCAN this structure is unstable, or nearly so, even with no load: its lowest phonon is 10.63i THz at q = (1, 0, 0), and its stiffness's least eigenvalue 65 GPa. So the values are those of a crystal that may distort only as far as its cell and symmetry allow.", "r2SCAN": 30.3, "PBEsol": 31.9, "RPBE": 25.3}, {"member": "4 GPa", "note": "In r²SCAN this structure is unstable, or nearly so, even with no load: its lowest phonon is 10.63i THz at q = (1, 0, 0), and its stiffness's least eigenvalue 65 GPa. So the values are those of a crystal that may distort only as far as its cell and symmetry allow.", "r2SCAN": 33.1, "PBEsol": 34.8, "RPBE": 28.2}, {"member": "8 GPa", "note": "In r²SCAN this structure is unstable, or nearly so, even with no load: its lowest phonon is 10.63i THz at q = (1, 0, 0), and its stiffness's least eigenvalue 65 GPa. So the values are those of a crystal that may distort only as far as its cell and symmetry allow.", "r2SCAN": 36.0, "PBEsol": 37.7, "RPBE": 31.1}], "agreement": {"margin": 0.2, "all methods": {"on_each_member's_sign": {"agree": 4, "disagree": 0}, "on_each_pair's_order": {"agree": 6, "disagree": 0}}, "PBEsol against r2SCAN": {"on_each_member's_sign": {"agree": 4, "disagree": 0}, "on_each_pair's_order": {"agree": 6, "disagree": 0}, "mean_difference": 1.65, "mean_absolute_difference_as_percent_of_the_mean_size": 5.1, "mean_absolute_difference_in_changes_between_members_as_percent_of_their_mean_size": 1.6}, "RPBE against r2SCAN": {"on_each_member's_sign": {"agree": 4, "disagree": 0}, "on_each_pair's_order": {"agree": 6, "disagree": 0}, "mean_difference": -4.93, "mean_absolute_difference_as_percent_of_the_mean_size": 15.4, "mean_absolute_difference_in_changes_between_members_as_percent_of_their_mean_size": 1.2}}}, {"quantity": "the strain at the peak, in per cent", "methods_and_checks": [{"for": ["-2 GPa", "4 GPa", "8 GPa"], "about": "The ideal strength is the first peak of the true stress against the engineering strain, along a path that keeps the cell's periodicity and the symmetry that the load leaves. It is an upper bound for a crystal with no defects, and real ones usually fail far below it. Each functional followed its own path in VASP 6.6.1 (a patched build). Values of this sort haven't been checked against measurements."}, {"for": ["0 GPa"], "about": "The ideal strength is the first peak of the true stress against the engineering strain, along a path that keeps the cell's periodicity and the symmetry that the load leaves. It is an upper bound for a crystal with no defects, and real ones usually fail far below it. Each functional followed its own path in VASP 6.6.1 (a patched build). On the cases calculated so far, the main method missed its check against published measurements, most of them taken from abstracts or at second hand: the limit in tension should be at least the strength of the best whiskers, nanowires and sheets, and was 2.4 times that at the median of 31 axes. But it was over 10% below in 5, mostly fcc metals along [1 1 0], whose measurements are themselves doubtful. Over all, the order was right in 84% of the pairs whose measurements differ by over 30%."}], "members": [{"member": "-2 GPa", "note": "In r²SCAN this structure is unstable, or nearly so, even with no load: its lowest phonon is 10.63i THz at q = (1, 0, 0), and its stiffness's least eigenvalue 65 GPa. So the values are those of a crystal that may distort only as far as its cell and symmetry allow.", "r2SCAN": 12.5, "PBEsol": 12.5, "RPBE": 12.5}, {"member": "0 GPa", "note": "In r²SCAN this structure is unstable, or nearly so, even with no load: its lowest phonon is 10.63i THz at q = (1, 0, 0), and its stiffness's least eigenvalue 65 GPa. So the values are those of a crystal that may distort only as far as its cell and symmetry allow.", "r2SCAN": 12.5, "PBEsol": 12.5, "RPBE": 12.5}, {"member": "4 GPa", "note": "In r²SCAN this structure is unstable, or nearly so, even with no load: its lowest phonon is 10.63i THz at q = (1, 0, 0), and its stiffness's least eigenvalue 65 GPa. So the values are those of a crystal that may distort only as far as its cell and symmetry allow.", "r2SCAN": 12.5, "PBEsol": 12.5, "RPBE": 12.5}, {"member": "8 GPa", "note": "In r²SCAN this structure is unstable, or nearly so, even with no load: its lowest phonon is 10.63i THz at q = (1, 0, 0), and its stiffness's least eigenvalue 65 GPa. So the values are those of a crystal that may distort only as far as its cell and symmetry allow.", "r2SCAN": 12.5, "PBEsol": 12.5, "RPBE": 12.5}], "agreement": {"margin": 2.0, "all methods": {"on_each_member's_sign": {"agree": 4, "disagree": 0}, "on_each_pair's_order": {"agree": 0, "disagree": 0, "too_close_to_tell": 6}}, "PBEsol against r2SCAN": {"on_each_member's_sign": {"agree": 4, "disagree": 0}, "on_each_pair's_order": {"agree": 0, "disagree": 0, "too_close_to_tell": 6}, "mean_difference": 0.0, "mean_absolute_difference_as_percent_of_the_mean_size": 0.0, "mean_absolute_difference_in_changes_between_members_as_percent_of_their_mean_size": null}, "RPBE against r2SCAN": {"on_each_member's_sign": {"agree": 4, "disagree": 0}, "on_each_pair's_order": {"agree": 0, "disagree": 0, "too_close_to_tell": 6}, "mean_difference": 0.0, "mean_absolute_difference_as_percent_of_the_mean_size": 0.0, "mean_absolute_difference_in_changes_between_members_as_percent_of_their_mean_size": null}}}]}